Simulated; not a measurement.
{"subject": "Diffusion of O in place of N, with one N vacancy, along the Σ13 (510)[001] symmetric tilt boundary of TiN (rock salt)", "series": ["Vacancies, alone or with a guest, diffusing along the Σ13 (510)[001] symmetric tilt boundary of TiN (rock salt), in which the moving element changes", "Diffusion of O in place of N, with one N vacancy, along grain boundaries of TiN (rock salt), in which the boundary changes"], "method": "Plane-wave PAW r²SCAN, at a cutoff of 540 eV, with no spin–orbit coupling, zero-point energy, tunnelling or entropy. The periodic cell has 232 sites and one defect, 8.5 Å from its images. Its size is fixed, as are the atoms at its second boundary, 13.3 Å away. The perfect crystal's cell has 128 sites, and meshes that are about as dense. A learned potential proposed the defect's forms and the hops between them, some of several atoms at once, within about 4.5 Å of the boundary. An optimiser of ours then relaxed on r²SCAN's forces the forms that might be lowest, and the forms and saddles of the lowest routes, aiming at 0.03 eV/Å, on 4 k-points and with a Gaussian smearing of 0.25 eV. Those runs had no spin. Hops in which atoms pass from site to site in a ring round the cell were left out. Each relaxed hop was traced from end to end, in steps that move no atom by more than about 1 Å, so a short one may have no points but its ends and its top. No frequencies were calculated. Each energy is a single point on 24 k-points, with a search for lower electronic states, extrapolated from a smearing of 0.15 eV. There the program solves a few k-points and interpolates to the rest, and the search's trials take a coarser mesh. The other methods are such single points on r²SCAN's deciding structures, on 24 k-points, scaled to their own volume of TiN: PBEsol (510 eV, lengths × 0.9931) and RPBE (510 eV, lengths × 1.01). Lengths, charges and moments are r²SCAN's. A route is a chain of hops that carries O on without end, at least partly along the named direction, and its migration barrier is its highest point over that defect's lowest form. A guest and its vacancy or extra atom travel together, within about half the cell's width, so routes on which they part are left out. Of the host's atoms only N was sent from site to site, so forms and routes with antisites weren't sought, though any that turned up count. They could raise or lower the barrier. Each migration barrier counts from the lowest state in its own cell, so where the boundary binds the mover it can have a higher one than the crystal and still carry more.", "known_errors": "In random cases without a gap, a second search, twice as hard and on another potential, changed the easiest direction's value by 0.03 eV on average (2% of the mean value), and by over 0.1 eV in 4 of 32, and the other direction's by 0.02 eV on average (1% of the mean value), and by over 0.1 eV in 3 of 32. In tests, mostly of metals' grain boundaries, a new search in a cell of about twice the area changed the easiest direction's value by 0.15 eV on average (8% of the mean value), and by over 0.1 eV in 7 of 12, and the other direction's by 0.13 eV on average (6% of the mean value), and by over 0.1 eV in 3 of 11. One ordered boundary or interface at 0 K isn't a real one, which is more disordered and has many routes.", "lab_check": "Too few measurements could be compared to pass or fail our migration barriers in conducting compounds. The mean error of r²SCAN was 1.56 eV for 3 loosely measured activation energies of guests in films of TiN (205% of their size, with all of ours too high). Such measurements disagree widely, and a film may have open gaps between its grains.", "clean_boundary": {"method": "r²SCAN", "crystal": "rock salt", "sigma": 13, "disorientation_deg": 22.62, "energy_J_m2": 2.165, "excess_volume_A": 1.24, "work_of_separation_J_m2": 1.45, "roomiest_hole_radius_A": 2.83, "roomiest_hole_radius_in_the_bulk_A": 1.83, "repeat_in_coincidence_cells": 1, "found_by": "A search of 475 trials on interatomic potentials, ranked by the learned PET-MAD, varied the grains' slide, the boundary's number of atoms and its repeat, at the crystal's composition. r²SCAN relaxed the lowest candidates, and this is the lowest of those that ended soundly, or the simplest that ties with it."}, "in_the_perfect_crystal": [{"defect": "O in place of N, with one N vacancy", "searched": {"PET-MAD": {"starts": 20, "forms": 9, "paths": 31}, "r²SCAN": {"forms": 6, "paths": 2}}, "forms": [{"form": "A", "O": {"neighbours_A": {"Ti": [2.2, 2.21, 2.21, 2.21, 2.21, 2.21]}, "next_atom_beyond_those_A": 2.98, "Voronoi_volume_A3": 10.6, "from_the_nearest_N_site_A": 0.0}, "emptiest_N_site_before_it_was_emptied": {"neighbours_A": {"Ti": [2.12, 2.12, 2.12, 2.12, 2.12, 2.12]}, "next_atom_beyond_those_A": 2.99, "Voronoi_volume_A3": 9.5}, "nearest_atom_to_that_site_now_A": 2.19, "O_to_that_A": 5.18, "over_the_lowest_form_eV": {"r²SCAN": 0.0}}, {"form": "B", "O": {"neighbours_A": {"Ti": [2.2, 2.2, 2.2, 2.2, 2.21, 2.21]}, "next_atom_beyond_those_A": 2.97, "Voronoi_volume_A3": 10.6, "from_the_nearest_N_site_A": 0.0}, "emptiest_N_site_before_it_was_emptied": {"neighbours_A": {"Ti": [2.12, 2.12, 2.12, 2.12, 2.12, 2.12]}, "next_atom_beyond_those_A": 2.99, "Voronoi_volume_A3": 9.5}, "nearest_atom_to_that_site_now_A": 2.18, "O_to_that_A": 5.99, "over_the_lowest_form_eV": {"r²SCAN": 0.02}}, {"form": "C", "O": {"neighbours_A": {"Ti": [2.18, 2.18, 2.2, 2.2, 2.21, 2.21]}, "next_atom_beyond_those_A": 2.97, "Voronoi_volume_A3": 10.5, "from_the_nearest_N_site_A": 0.0}, "emptiest_N_site_before_it_was_emptied": {"neighbours_A": {"Ti": [2.12, 2.12, 2.12, 2.12, 2.12, 2.12]}, "next_atom_beyond_those_A": 2.99, "Voronoi_volume_A3": 9.5}, "nearest_atom_to_that_site_now_A": 2.18, "O_to_that_A": 2.99, "over_the_lowest_form_eV": {"r²SCAN": 0.1}}, {"form": "D", "O": {"neighbours_A": {"Ti": [1.84, 1.84, 2.06, 2.06], "N": [2.32, 2.32]}, "next_atom_beyond_those_A": 3.03, "Voronoi_volume_A3": 10.5, "from_the_nearest_N_site_A": 1.59, "Bader_charge_e": -1.33}, "emptiest_N_site_before_it_was_emptied": {"neighbours_A": {"Ti": [2.12, 2.12, 2.12, 2.12, 2.12, 2.12]}, "next_atom_beyond_those_A": 2.99, "Voronoi_volume_A3": 9.5}, "nearest_atom_to_that_site_now_A": 1.6, "O_to_that_A": 1.6, "over_the_lowest_form_eV": {"r²SCAN": 2.69}}], "main_hops": [{"hop": 1, "between_forms": ["D", "C"], "atoms_that_move_A": [["O", 1.59]], "O_at_the_top": {"neighbours_A": {"Ti": [1.84, 1.84, 2.05, 2.29], "N": [2.39, 2.39]}, "next_atom_beyond_those_A": 2.9, "Voronoi_volume_A3": 10.8, "Bader_charge_e": -1.34}, "top_over_its_two_ends_eV": {"r²SCAN": [0.06, 2.65]}, "top_over_the_lowest_form_eV": {"r²SCAN": 2.75}}, {"hop": 2, "between_forms": ["C", "C"], "atoms_that_move_A": [["N", 2.95]], "N_at_the_top": {"neighbours_A": {"Ti": [1.82, 1.85, 1.99, 2.17]}, "next_atom_beyond_those_A": 2.38, "Voronoi_volume_A3": 10.5, "Bader_charge_e": -1.62}, "top_over_its_two_ends_eV": {"r²SCAN": [3.31, 3.31]}, "top_over_the_lowest_form_eV": {"r²SCAN": 3.41}}], "lowest_route_in_any_direction": {"hops_in_a_repeat": 5, "repeat_A": 3.0, "highest_hop": 2, "migration_barrier_eV": {"r²SCAN": 3.41, "PBEsol": 3.36, "RPBE": 3.01}}}], "at_the_boundary": [{"defect": "O in place of N, with one N vacancy", "searched": {"PET-MAD": {"starts": 192, "forms": 226, "paths": 1294}, "r²SCAN": {"forms": 58, "paths": 30, "further_tops_looked_at": 23}}, "forms": [{"form": "A", "O": {"height_A": 0.99, "neighbours_A": {"Ti": [1.97, 2.05, 2.17, 2.23, 2.23]}, "next_atom_beyond_those_A": 2.76, "Voronoi_volume_A3": 12.6, "from_the_nearest_N_site_A": 0.06, "Bader_charge_e": -1.41}, "emptiest_N_site_before_it_was_emptied": {"height_A": 3.28, "neighbours_A": {"Ti": [2.1, 2.11, 2.11, 2.12, 2.12, 2.21]}, "next_atom_beyond_those_A": 2.83, "Voronoi_volume_A3": 9.6}, "nearest_atom_to_that_site_now_A": 2.16, "O_to_that_A": 5.06, "over_the_lowest_form_eV": {"r²SCAN": 0.0}}, {"form": "B", "O": {"height_A": 0.98, "neighbours_A": {"Ti": [1.98, 2.06, 2.18, 2.21, 2.22]}, "next_atom_beyond_those_A": 2.77, "Voronoi_volume_A3": 12.7, "from_the_nearest_N_site_A": 0.05, "Bader_charge_e": -1.41}, "emptiest_N_site_before_it_was_emptied": {"height_A": 3.28, "neighbours_A": {"Ti": [2.1, 2.11, 2.11, 2.12, 2.12, 2.21]}, "next_atom_beyond_those_A": 2.83, "Voronoi_volume_A3": 9.6}, "nearest_atom_to_that_site_now_A": 2.15, "O_to_that_A": 5.02, "over_the_lowest_form_eV": {"r²SCAN": 0.04}}, {"form": "C", "O": {"height_A": 2.54, "neighbours_A": {"Ti": [2.11, 2.14, 2.17, 2.21, 2.21]}, "next_atom_beyond_those_A": 2.9, "Voronoi_volume_A3": 15.8, "from_the_nearest_N_site_A": 0.05, "Bader_charge_e": -1.44}, "emptiest_N_site_before_it_was_emptied": {"height_A": 0.96, "neighbours_A": {"Ti": [1.93, 1.99, 2.12, 2.12, 2.16]}, "next_atom_beyond_those_A": 2.83, "Voronoi_volume_A3": 12.1}, "nearest_atom_to_that_site_now_A": 1.88, "O_to_that_A": 3.02, "over_the_lowest_form_eV": {"r²SCAN": 0.05}}, {"form": "D", "O": {"height_A": 0.99, "neighbours_A": {"Ti": [1.99, 2.01, 2.01, 2.06, 2.21]}, "next_atom_beyond_those_A": 2.77, "Voronoi_volume_A3": 11.5, "from_the_nearest_N_site_A": 0.05, "Bader_charge_e": -1.4}, "emptiest_N_site_before_it_was_emptied": {"height_A": 0.96, "neighbours_A": {"Ti": [1.93, 1.99, 2.12, 2.12, 2.16]}, "next_atom_beyond_those_A": 2.83, "Voronoi_volume_A3": 12.1}, "nearest_atom_to_that_site_now_A": 1.87, "O_to_that_A": 4.23, "over_the_lowest_form_eV": {"r²SCAN": 0.43}}, {"form": "E", "O": {"height_A": 0.98, "neighbours_A": {"Ti": [1.97, 2.05, 2.14, 2.18, 2.23]}, "next_atom_beyond_those_A": 2.76, "Voronoi_volume_A3": 12.4, "from_the_nearest_N_site_A": 0.05, "Bader_charge_e": -1.42, "moment_muB": 0.0}, "emptiest_N_site_before_it_was_emptied": {"height_A": 1.12, "neighbours_A": {"Ti": [1.99, 2.12, 2.12, 2.13, 2.27, 2.37]}, "next_atom_beyond_those_A": 2.96, "Voronoi_volume_A3": 10.3}, "nearest_atom_to_that_site_now_A": 2.06, "O_to_that_A": 2.94, "over_the_lowest_form_eV": {"r²SCAN": 0.53}}, {"form": "F", "O": {"height_A": 1.11, "neighbours_A": {"Ti": [2.0, 2.17, 2.19, 2.21, 2.33, 2.43]}, "next_atom_beyond_those_A": 2.96, "Voronoi_volume_A3": 11.0, "from_the_nearest_N_site_A": 0.05, "Bader_charge_e": -1.45}, "emptiest_N_site_before_it_was_emptied": {"height_A": 0.96, "neighbours_A": {"Ti": [1.93, 1.99, 2.12, 2.12, 2.16]}, "next_atom_beyond_those_A": 2.83, "Voronoi_volume_A3": 12.1}, "nearest_atom_to_that_site_now_A": 1.88, "O_to_that_A": 3.03, "over_the_lowest_form_eV": {"r²SCAN": 0.62}}, {"form": "G", "O": {"height_A": 0.61, "neighbours_A": {"Ti": [1.81, 1.87]}, "next_atom_beyond_those_A": 2.65, "Voronoi_volume_A3": 20.1, "from_the_nearest_N_site_A": 2.55, "Bader_charge_e": -1.15}, "emptiest_N_site_before_it_was_emptied": {"height_A": 0.96, "neighbours_A": {"Ti": [1.93, 1.99, 2.12, 2.12, 2.16]}, "next_atom_beyond_those_A": 2.83, "Voronoi_volume_A3": 12.1}, "nearest_atom_to_that_site_now_A": 1.91, "O_to_that_A": 2.94, "over_the_lowest_form_eV": {"r²SCAN": 1.84}}], "main_hops": [{"hop": 1, "between_forms": ["D", "G"], "atoms_that_move_A": [["O", 2.97]], "O_at_the_top": {"height_A": 0.65, "neighbours_A": {"Ti": [1.89, 2.09, 2.27]}, "next_atom_beyond_those_A": 2.51, "Voronoi_volume_A3": 18.1, "Bader_charge_e": -1.26}, "top_over_its_two_ends_eV": {"r²SCAN": [1.76, 0.36]}, "top_over_the_lowest_form_eV": {"r²SCAN": 2.19}}, {"hop": 2, "between_forms": ["one that isn't listed", "one that isn't listed"], "atoms_that_move_A": [["N", 2.99]], "N_at_the_top": {"height_A": 1.95, "neighbours_A": {"Ti": [1.92, 1.94, 2.02]}, "next_atom_beyond_those_A": 2.56, "Voronoi_volume_A3": 11.9, "Bader_charge_e": -1.68, "moment_muB": 0.0}, "top_over_the_lowest_form_eV": {"r²SCAN": 3.17}}, {"hop": 3, "between_forms": ["one that isn't listed", "one that isn't listed"], "atoms_that_move_A": [["N", 3.07]], "N_at_the_top": {"height_A": 2.55, "neighbours_A": {"Ti": [1.85, 1.96, 1.97]}, "next_atom_beyond_those_A": 2.41, "Voronoi_volume_A3": 11.4, "Bader_charge_e": -1.66, "moment_muB": 0.0}, "top_over_the_lowest_form_eV": {"r²SCAN": 3.19}}, {"hop": 4, "between_forms": ["F", "E"], "atoms_that_move_A": [["O", 2.98]], "O_at_the_top": {"height_A": 1.23, "neighbours_A": {"Ti": [1.83, 1.87]}, "next_atom_beyond_those_A": 2.21, "Voronoi_volume_A3": 11.4, "Bader_charge_e": -1.36, "moment_muB": -0.0}, "top_over_its_two_ends_eV": {"r²SCAN": [2.61, 2.7]}, "top_over_the_lowest_form_eV": {"r²SCAN": 3.23}}], "lowest_route_along_[001]": {"hops_in_a_repeat": 16, "repeat_A": {"[001]": 4.23, "[1-50]": 0.0}, "highest_hop": 1, "migration_barrier_eV": {"r²SCAN": 2.19, "PBEsol": 2.37, "RPBE": 2.23}}, "lowest_route_along_[1-50]": {"hops_in_a_repeat": 23, "repeat_A": {"[001]": 0.0, "[1-50]": 10.79}, "highest_hop": 4, "migration_barrier_eV": {"r²SCAN": 3.23, "PBEsol": 3.18, "RPBE": 3.03}}}], "result": {"in the perfect crystal": {"migration_barrier_eV": {"r²SCAN": 3.41, "PBEsol": 3.36, "RPBE": 3.01}}, "along [001]": {"migration_barrier_eV": {"r²SCAN": 2.19, "PBEsol": 2.37, "RPBE": 2.23}}, "along [1-50]": {"migration_barrier_eV": {"r²SCAN": 3.23, "PBEsol": 3.18, "RPBE": 3.03}}, "segregation_energy_eV_negative_if_bound": {"r²SCAN": -0.51, "PBEsol": -0.54, "RPBE": -0.4}, "easiest_top_over_the_lowest_state_in_the_perfect_crystal_eV": {"r²SCAN": 1.69, "PBEsol": 1.83, "RPBE": 1.82}, "easiest_direction_less_the_perfect_crystal_eV": {"r²SCAN": -1.21, "PBEsol": -1.0, "RPBE": -0.78}, "agreement": "The methods agree on the sign. In r²SCAN, PBEsol and RPBE the migration barrier is lower along the boundary. They span 0.43 eV, or 36% of the largest.", "with_the_segregation_energy_counted": {"about": "That difference plus the segregation energy is the change in the activation energy of the flux that this defect carries, while it's dilute and in equilibrium with the perfect crystal. A strongly bound one soon fills its sites, and then gains less. Another defect may carry more.", "easiest_direction_less_the_perfect_crystal_eV": {"r²SCAN": -1.72, "PBEsol": -1.53, "RPBE": -1.18}, "agreement": "The methods agree on the sign. In r²SCAN, PBEsol and RPBE that flux has a lower activation energy along the boundary. They span 0.54 eV, or 31% of the largest."}, "log10_rates": {"about": "The common logarithm of (kT/h) exp(−E/kT), per second, with that migration barrier as E. The prefactor is assumed, and entropies and correlation are left out, so it may be off by a few powers of ten. It's for a defect that is already there.", "at_100_C": {"easiest direction": {"r²SCAN": -16.7, "PBEsol": -19.1, "RPBE": -17.2, "spread": 2.4}, "perfect crystal": {"r²SCAN": -33.2, "PBEsol": -32.5, "RPBE": -27.8, "spread": 5.4}}, "at_400_C": {"easiest direction": {"r²SCAN": -3.2, "PBEsol": -4.6, "RPBE": -3.5, "spread": 1.4}, "perfect crystal": {"r²SCAN": -12.4, "PBEsol": -12.0, "RPBE": -9.4, "spread": 3.0}}}}, "structures": {"of": "O in place of N, with one N vacancy, at the boundary, relaxed in r²SCAN", "cell_A": [[8.4644, 0.0, 0.0], [4.2322, 10.79, 0.0], [0.0, 0.0, 26.5496]], "boundary_at_z_A": 13.27, "symbols": "Ti Ti Ti Ti Ti Ti Ti Ti Ti Ti Ti Ti N N N N N N N N N N N N Ti Ti Ti Ti Ti Ti Ti Ti Ti Ti Ti Ti Ti Ti Ti Ti Ti Ti Ti Ti Ti Ti Ti Ti Ti Ti Ti Ti Ti Ti Ti Ti Ti Ti Ti Ti Ti Ti Ti Ti Ti Ti Ti Ti Ti Ti Ti Ti Ti Ti Ti Ti Ti Ti Ti Ti Ti Ti Ti Ti Ti Ti Ti Ti Ti Ti Ti Ti Ti Ti Ti Ti Ti Ti Ti Ti Ti Ti Ti Ti Ti Ti Ti Ti Ti Ti Ti Ti Ti Ti Ti Ti Ti Ti Ti Ti Ti Ti Ti Ti Ti Ti Ti Ti N N N N N N N N N N N N N N N N N N N N N N N N N N N N N N N N N N N N N N N N N N N N N N N N N N N N N N N N N N N N N N N N N N N N N N N N N N N N N N N N N N N N N N N N N N N N N N N N N N N N N N O", "lowest_form_A": [[3.17, 7.29, 0.97], [1.06, 5.28, 1.25], [3.17, 3.27, 1.74], [1.06, 3.27, 24.81], [3.17, 5.28, 25.3], [1.06, 7.29, 25.58], [7.41, 7.29, 0.97], [5.29, 5.28, 1.25], [7.41, 3.27, 1.74], [5.29, 3.27, 24.81], [7.41, 5.28, 25.3], [5.29, 7.29, 25.58], [1.06, 7.42, 0.96], [3.17, 5.31, 1.12], [1.06, 3.24, 1.57], [3.17, 3.24, 24.98], [1.06, 5.31, 25.43], [3.17, 7.42, 25.59], [5.29, 7.42, 0.96], [7.41, 5.31, 1.12], [5.29, 3.24, 1.57], [7.41, 3.24, 24.98], [5.29, 5.31, 25.43], [7.41, 7.42, 25.59], [1.06, 1.26, 2.19], [3.17, 10.06, 2.62], [1.06, 7.97, 2.88], [3.17, 5.8, 3.33], [1.06, 3.74, 3.73], [3.17, 1.68, 4.16], [1.06, 10.37, 4.61], [3.18, 8.29, 4.96], [1.06, 6.23, 5.36], [3.17, 4.15, 5.79], [1.06, 2.08, 6.22], [3.18, 0.01, 6.64], [1.06, 8.71, 7.09], [3.2, 6.64, 7.52], [1.06, 4.57, 7.89], [3.2, 2.52, 8.33], [1.06, 0.42, 8.68], [3.18, 9.1, 9.12], [1.06, 7.06, 9.55], [3.08, 5.01, 9.95], [1.06, 2.8, 10.34], [3.17, 0.75, 10.67], [1.06, 9.54, 11.09], [3.21, 7.52, 11.55], [1.06, 5.6, 12.12], [3.29, 3.53, 12.29], [1.06, 3.47, 14.26], [3.17, 5.52, 14.46], [1.06, 7.52, 15.01], [3.17, 9.54, 15.46], [1.06, 0.72, 15.88], [3.17, 2.82, 16.14], [1.06, 4.99, 16.6], [3.18, 7.04, 17.0], [1.06, 9.11, 17.44], [3.17, 0.42, 17.88], [1.06, 2.5, 18.22], [3.17, 4.56, 18.64], [1.06, 6.64, 19.04], [3.17, 8.71, 19.46], [1.06, 0.0, 19.91], [3.17, 2.08, 20.36], [1.06, 4.14, 20.77], [3.17, 6.22, 21.18], [1.06, 8.29, 21.59], [3.17, 10.37, 21.94], [1.06, 1.68, 22.39], [3.17, 3.74, 22.81], [1.06, 5.8, 23.21], [3.17, 7.97, 23.68], [1.06, 10.06, 23.94], [3.17, 1.25, 24.36], [5.29, 1.25, 2.19], [7.41, 10.06, 2.62], [5.29, 7.97, 2.87], [7.41, 5.8, 3.33], [5.29, 3.74, 3.74], [7.41, 1.68, 4.16], [5.29, 10.37, 4.61], [7.41, 8.29, 4.96], [5.29, 6.23, 5.38], [7.42, 4.15, 5.79], [5.29, 2.08, 6.21], [7.4, 0.01, 6.64], [5.29, 8.71, 7.08], [7.38, 6.64, 7.52], [5.29, 4.55, 7.82], [7.38, 2.52, 8.33], [5.29, 0.44, 8.67], [7.4, 9.1, 9.12], [5.29, 7.1, 9.53], [7.5, 5.01, 9.95], [5.29, 2.76, 10.4], [7.41, 0.75, 10.67], [5.29, 9.56, 11.1], [7.37, 7.52, 11.55], [5.29, 5.6, 12.28], [7.29, 3.53, 12.29], [5.29, 3.48, 14.26], [7.42, 5.52, 14.46], [5.29, 7.53, 15.0], [7.41, 9.54, 15.46], [5.29, 0.72, 15.88], [7.41, 2.82, 16.14], [5.29, 5.0, 16.58], [7.4, 7.04, 17.0], [5.29, 9.11, 17.44], [7.41, 0.42, 17.88], [5.29, 2.5, 18.23], [7.41, 4.56, 18.64], [5.29, 6.64, 19.05], [7.41, 8.71, 19.46], [5.29, 0.0, 19.91], [7.41, 2.08, 20.36], [5.29, 4.14, 20.77], [7.41, 6.22, 21.18], [5.29, 8.29, 21.59], [7.41, 10.37, 21.94], [5.29, 1.68, 22.38], [7.41, 3.74, 22.81], [5.29, 5.8, 23.21], [7.41, 7.97, 23.68], [5.29, 10.06, 23.94], [7.41, 1.25, 24.36], [3.17, 1.22, 2.02], [1.06, 10.0, 2.5], [3.17, 7.92, 2.92], [1.06, 5.8, 3.29], [3.17, 3.73, 3.7], [1.06, 1.66, 4.14], [3.17, 10.38, 4.58], [1.06, 8.31, 5.0], [3.18, 6.23, 5.41], [1.06, 4.16, 5.81], [3.18, 2.09, 6.24], [1.06, -0.0, 6.64], [3.18, 8.71, 7.05], [1.06, 6.64, 7.47], [3.17, 4.57, 7.88], [1.06, 2.49, 8.29], [3.17, 0.41, 8.71], [1.06, 9.14, 9.14], [3.18, 7.06, 9.59], [1.06, 5.0, 10.02], [3.17, 2.89, 10.37], [1.06, 0.81, 10.81], [3.18, 9.58, 11.26], [1.06, 7.56, 11.72], [3.17, 5.51, 12.18], [3.16, 3.35, 14.21], [1.06, 5.46, 14.39], [3.17, 7.55, 14.85], [1.06, 9.56, 15.29], [3.18, 0.79, 15.77], [1.06, 2.88, 16.18], [3.17, 4.99, 16.55], [1.06, 7.06, 16.96], [3.17, 9.13, 17.41], [1.06, 0.41, 17.84], [3.18, 2.48, 18.27], [1.06, 4.56, 18.67], [3.17, 6.63, 19.08], [1.06, 8.7, 19.5], [3.17, -0.0, 19.91], [1.06, 2.08, 20.31], [3.18, 4.16, 20.73], [1.06, 6.22, 21.14], [3.18, 8.3, 21.55], [1.06, 10.38, 21.97], [3.17, 1.66, 22.41], [1.06, 3.72, 22.85], [3.17, 5.8, 23.26], [1.06, 7.92, 23.63], [3.18, 10.0, 24.05], [1.06, 1.22, 24.53], [7.41, 1.22, 2.02], [5.29, 10.0, 2.5], [7.41, 7.92, 2.92], [5.29, 5.8, 3.29], [7.41, 3.73, 3.7], [5.29, 1.66, 4.14], [7.41, 10.38, 4.58], [5.29, 8.31, 5.0], [7.41, 6.23, 5.41], [5.29, 4.16, 5.8], [7.41, 2.09, 6.24], [5.29, -0.0, 6.64], [7.41, 8.71, 7.05], [5.29, 6.63, 7.47], [7.41, 4.57, 7.88], [5.29, 2.5, 8.28], [7.41, 0.41, 8.71], [5.29, 9.14, 9.15], [7.4, 7.06, 9.59], [7.41, 2.89, 10.37], [5.29, 0.78, 10.78], [7.4, 9.58, 11.26], [5.29, 7.57, 11.72], [7.41, 5.52, 12.18], [5.29, 3.44, 12.28], [7.42, 3.35, 14.21], [5.29, 5.48, 14.41], [7.41, 7.55, 14.85], [5.29, 9.57, 15.29], [7.4, 0.79, 15.77], [5.29, 2.87, 16.2], [7.41, 4.99, 16.55], [5.29, 7.06, 16.96], [7.41, 9.13, 17.41], [5.29, 0.41, 17.85], [7.4, 2.48, 18.27], [5.29, 4.57, 18.67], [7.41, 6.63, 19.08], [5.29, 8.71, 19.5], [7.41, -0.0, 19.91], [5.29, 2.08, 20.32], [7.41, 4.16, 20.73], [5.29, 6.22, 21.14], [7.41, 8.3, 21.55], [5.29, 10.38, 21.97], [7.41, 1.66, 22.41], [5.29, 3.72, 22.85], [7.41, 5.8, 23.26], [5.29, 7.92, 23.63], [7.41, 10.0, 24.05], [5.29, 1.22, 24.53], [1.06, 3.43, 12.29]], "top_of_the_easiest_route_A": [[3.17, 7.29, 0.97], [1.06, 5.28, 1.25], [3.17, 3.27, 1.74], [1.06, 3.27, 24.81], [3.17, 5.28, 25.3], [1.06, 7.29, 25.58], [7.41, 7.29, 0.97], [5.29, 5.28, 1.25], [7.41, 3.27, 1.74], [5.29, 3.27, 24.81], [7.41, 5.28, 25.3], [5.29, 7.29, 25.58], [1.06, 7.42, 0.96], [3.17, 5.31, 1.12], [1.06, 3.24, 1.57], [3.17, 3.24, 24.98], [1.06, 5.31, 25.43], [3.17, 7.42, 25.59], [5.29, 7.42, 0.96], [7.41, 5.31, 1.12], [5.29, 3.24, 1.57], [7.41, 3.24, 24.98], [5.29, 5.31, 25.43], [7.41, 7.42, 25.59], [1.04, 1.27, 2.22], [3.16, 10.07, 2.65], [1.05, 7.97, 2.88], [3.16, 5.81, 3.35], [1.04, 3.76, 3.76], [3.16, 1.69, 4.2], [1.04, 10.38, 4.65], [3.15, 8.3, 4.99], [1.04, 6.24, 5.39], [3.15, 4.16, 5.79], [1.02, 2.1, 6.23], [3.14, 0.02, 6.64], [1.03, 8.74, 7.13], [3.15, 6.67, 7.55], [1.04, 4.59, 7.96], [3.15, 2.52, 8.37], [1.04, 0.44, 8.69], [3.12, 9.15, 9.15], [1.02, 7.06, 9.59], [3.14, 5.03, 10.03], [1.01, 2.86, 10.44], [3.0, 0.85, 10.97], [1.0, 9.59, 11.13], [3.14, 7.55, 11.58], [1.09, 5.55, 12.12], [3.18, 3.4, 12.31], [1.17, 3.28, 14.05], [3.19, 5.5, 14.36], [1.1, 7.48, 14.95], [3.22, 9.5, 15.43], [1.12, 0.7, 15.83], [3.23, 2.8, 16.08], [1.11, 4.93, 16.49], [3.21, 7.02, 16.97], [1.1, 9.08, 17.4], [3.21, 0.4, 17.85], [1.09, 2.48, 18.16], [3.2, 4.54, 18.63], [1.09, 6.62, 19.0], [3.2, 8.68, 19.43], [1.09, -0.02, 19.87], [3.2, 2.06, 20.33], [1.08, 4.12, 20.74], [3.2, 6.21, 21.16], [1.08, 8.27, 21.56], [3.19, 10.35, 21.91], [1.08, 1.67, 22.36], [3.19, 3.74, 22.78], [1.07, 5.79, 23.2], [3.19, 7.96, 23.66], [1.07, 10.05, 23.91], [3.18, 1.25, 24.34], [5.28, 1.27, 2.22], [7.39, 10.07, 2.65], [5.28, 7.97, 2.88], [7.39, 5.81, 3.35], [5.28, 3.76, 3.75], [7.39, 1.69, 4.19], [5.27, 10.38, 4.65], [7.38, 8.3, 4.99], [5.27, 6.24, 5.39], [7.38, 4.16, 5.8], [5.27, 2.1, 6.24], [7.37, 0.02, 6.66], [5.26, 8.73, 7.12], [7.38, 6.66, 7.55], [5.26, 4.6, 7.97], [7.37, 2.53, 8.38], [5.2, 0.46, 8.74], [7.37, 9.18, 9.16], [5.27, 7.06, 9.58], [7.39, 5.02, 9.99], [5.25, 2.84, 10.41], [7.37, 0.76, 10.71], [5.24, 9.54, 11.11], [7.39, 7.55, 11.6], [5.27, 5.59, 12.08], [7.39, 3.56, 12.28], [5.35, 3.48, 14.21], [7.48, 5.48, 14.42], [5.34, 7.48, 14.96], [7.45, 9.5, 15.42], [5.33, 0.69, 15.84], [7.46, 2.79, 16.06], [5.32, 4.97, 16.55], [7.44, 7.0, 16.95], [5.32, 9.08, 17.4], [7.45, 0.4, 17.84], [5.34, 2.48, 18.17], [7.45, 4.54, 18.59], [5.33, 6.62, 19.01], [7.44, 8.68, 19.42], [5.32, -0.02, 19.87], [7.44, 2.06, 20.33], [5.32, 4.12, 20.74], [7.43, 6.21, 21.16], [5.31, 8.27, 21.56], [7.43, 10.35, 21.91], [5.31, 1.67, 22.36], [7.42, 3.73, 22.79], [5.3, 5.79, 23.2], [7.42, 7.96, 23.66], [5.3, 10.05, 23.91], [7.42, 1.25, 24.33], [3.16, 1.23, 2.05], [1.04, 10.01, 2.53], [3.16, 7.93, 2.94], [1.05, 5.81, 3.3], [3.16, 3.74, 3.71], [1.04, 1.67, 4.17], [3.15, 10.39, 4.61], [1.04, 8.32, 5.03], [3.15, 6.24, 5.44], [1.04, 4.18, 5.85], [3.14, 2.1, 6.27], [1.02, 0.02, 6.67], [3.14, 8.73, 7.08], [1.03, 6.66, 7.5], [3.14, 4.59, 7.92], [1.02, 2.52, 8.35], [3.12, 0.45, 8.78], [1.01, 9.16, 9.19], [3.14, 7.1, 9.62], [1.04, 5.02, 10.04], [3.14, 2.92, 10.36], [0.94, 0.78, 10.71], [3.12, 9.61, 11.3], [1.03, 7.58, 11.76], [3.19, 5.51, 12.18], [3.31, 3.44, 14.24], [1.1, 5.38, 14.34], [3.21, 7.51, 14.8], [1.1, 9.53, 15.25], [3.22, 0.76, 15.73], [1.11, 2.83, 16.07], [3.22, 4.97, 16.52], [1.1, 7.02, 16.91], [3.21, 9.1, 17.37], [1.1, 0.38, 17.8], [3.21, 2.46, 18.23], [1.09, 4.54, 18.62], [3.2, 6.6, 19.05], [1.09, 8.68, 19.47], [3.2, -0.02, 19.88], [1.09, 2.07, 20.27], [3.2, 4.14, 20.71], [1.08, 6.21, 21.11], [3.2, 8.29, 21.53], [1.08, 10.37, 21.94], [3.19, 1.65, 22.39], [1.07, 3.72, 22.84], [3.19, 5.79, 23.25], [1.07, 7.91, 23.61], [3.19, 10.0, 24.02], [1.07, 1.22, 24.5], [7.4, 1.23, 2.04], [5.28, 10.01, 2.52], [7.4, 7.93, 2.94], [5.28, 5.81, 3.3], [7.39, 3.74, 3.71], [5.27, 1.67, 4.17], [7.39, 10.39, 4.6], [5.27, 8.32, 5.02], [7.39, 6.24, 5.44], [5.27, 4.18, 5.85], [7.38, 2.1, 6.26], [5.25, 0.02, 6.69], [7.38, 8.73, 7.09], [5.26, 6.65, 7.49], [7.38, 4.59, 7.91], [5.25, 2.52, 8.33], [7.36, 0.44, 8.74], [5.25, 9.15, 9.17], [7.38, 7.11, 9.62], [5.27, 5.02, 10.05], [7.35, 2.9, 10.41], [5.23, 0.82, 10.84], [7.34, 9.62, 11.32], [5.26, 7.58, 11.76], [7.41, 5.53, 12.17], [7.46, 3.25, 14.12], [5.34, 5.45, 14.37], [7.45, 7.51, 14.79], [5.33, 9.53, 15.25], [7.45, 0.75, 15.73], [5.35, 2.85, 16.12], [7.46, 4.95, 16.5], [5.33, 7.04, 16.92], [7.45, 9.1, 17.37], [5.33, 0.38, 17.81], [7.45, 2.46, 18.22], [5.32, 4.54, 18.64], [7.44, 6.6, 19.05], [5.32, 8.68, 19.47], [7.44, -0.02, 19.88], [5.32, 2.06, 20.28], [7.43, 4.14, 20.7], [5.31, 6.21, 21.12], [7.43, 8.29, 21.53], [5.31, 10.37, 21.94], [7.42, 1.65, 22.39], [5.3, 3.72, 22.84], [7.42, 5.79, 23.25], [5.3, 7.91, 23.61], [7.42, 10.0, 24.02], [5.3, 1.22, 24.51], [2.18, 1.83, 12.62]]}, "run_times": ["search for forms and paths on the learned potential PET-MAD (231 atoms): 8,112 s on 16 vCPUs (AMD EPYC).", "r²SCAN relaxations of forms, paths and saddles in the DFT code, 35 runs (231 atoms): 18 to 218 s each on one H100.", "force constants on the learned potential PET-MAD, from which DFT's optimiser starts, 36 runs (231 atoms): 56 to 386 s each on 8 vCPUs (AMD EPYC, Intel Xeon).", "search for forms and paths on the learned potential PET-MAD, 14 runs (127 to 231 atoms): 2 to 3,654 s each on 8 vCPUs (AMD EPYC, Intel Xeon).", "r²SCAN relaxations of forms, paths and saddles in the DFT code, 2 runs (231 atoms): 1,591 to 1,910 s each on 16 vCPUs (AMD EPYC).", "r²SCAN single point, with a search for lower electronic states, in the DFT code, 12 runs (231 to 232 atoms): 83 to 154 s each on one H100.", "PBEsol stresses of the perfect crystal, for its lattice, in the DFT code (2 atoms): 5 s on 16 vCPUs (AMD EPYC).", "PBEsol single point, with a search for lower electronic states, in the DFT code, 6 runs (231 to 232 atoms): 41 to 48 s each on one H100.", "RPBE stresses of the perfect crystal, for its lattice, in the DFT code (2 atoms): 5 s on 16 vCPUs (AMD EPYC).", "RPBE single point, with a search for lower electronic states, in the DFT code, 6 runs (231 to 232 atoms): 41 to 73 s each on one H100.", "r²SCAN relaxations of forms, paths and saddles in the DFT code, 5 runs (127 atoms): 209 to 949 s each on 8 vCPUs (AMD EPYC).", "r²SCAN single point, with a search for lower electronic states, in the DFT code, 6 runs (127 atoms): 27 to 42 s each on one H200.", "PBEsol single point, with a search for lower electronic states, in the DFT code, 3 runs (127 atoms): 20 to 25 s each on one H200.", "RPBE single point, with a search for lower electronic states, in the DFT code, 3 runs (127 atoms): 20 to 25 s each on one H200.", "r²SCAN single point, with a search for lower electronic states, in the DFT code (128 atoms): 276 s on 16 vCPUs (AMD EPYC).", "PBEsol single point, with a search for lower electronic states, in the DFT code (128 atoms): 163 s on 16 vCPUs (AMD EPYC).", "RPBE single point, with a search for lower electronic states, in the DFT code (128 atoms): 169 s on 16 vCPUs (AMD EPYC)."]}